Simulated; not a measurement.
{"property": "how strain changes a point defect's energies", "host": "zircon-type HfSiO4", "formula": "HfSiO4", "defect": "N on a site of O paired with a vacancy of O", "symbol": "N_O–v_O", "method": "Plane-wave PAW DFT, in a supercell of 180 sites with one k-point away from Γ, Gaussian smearing of 0.01 eV and no symmetry, at 0 K and without vibrations, dispersion or spin–orbit coupling. Each charge starts from its own lowest site, structure and spin, which a search of many sites, rebonded shapes and random moves had found in r²SCAN and HSE06, without strain and with an older build. HSE06 relaxed the atoms to 0.005 eV/Å without strain, and to 0.01 at each strain of the series. DD-r²SCAN and r²SCAN each moved the atoms again, without strain. Each method has its own lattice and elastic constants, and its cutoff's middle is 510 eV in HSE06, 570 eV in DD-r²SCAN and 570 eV in r²SCAN. DD-r²SCAN is a dielectric-dependent global hybrid on r²SCAN, whose 26.9% of exact exchange is the inverse of r²SCAN's optical permittivity. Each relaxed cell was searched for lower electronic states, with an open shell's net spin held. A strained one starts from the unstrained structure and magnetic order, so another form may come lower under strain. Dipoles come from the stress less the perfect supercell's, averaged over the defect's own symmetry. Charged formation energies have Kumagai and Oba's correction, with r²SCAN's static permittivity and its slope in the strain. Their dipoles take the band edge's own slope, in place of the program's estimated offset.", "known_error": "Against measurements, and as a share of their mean size, HSE06 missed the volumes of 12 dopants in Si, Ge, GaAs and diamond by 20% on average, the pressure shifts of 16 levels in Si, Ge, GaAs and InP by 19%, and the traceless dipoles of 6 defects in Si and diamond by 26%, with every clear sign right. Most of those levels' shifts are largely the band's own. No other host was checked, and so no oxide or nitride.", "definitions": "Strain and stress are positive in tension. The conventional cell's a lies along x and its b in the plane of x and y, and tensors are listed as xx, yy, zz, yz, xz and xy. The elastic dipole is minus the formation energy's slope in the strain, with the atoms' chemical potentials fixed. The relaxation volume is that energy's slope in the pressure, where 1 Å³ is 6.24 meV/GPa. It's the crystal's change of volume at a fixed number of sites. An atom's listed neighbours are only its nearest, and may leave out bonds that are over about a tenth longer. So these volumes and the series leave out the new site that a vacancy's atom may take elsewhere, which its formation volume and enthalpy would include. A charged defect's values depend on where its electrons go, and have the Fermi level tied to the valence band's top unless they name the conduction band. Where a strain splits either edge, dipoles and slopes take its mean, while the series takes the highest valence state and the lowest conduction one. Under biaxial strain the crystal is a film on the named plane with a free face, and under uniaxial stress a bar along the named direction with free sides, both by linear elasticity. Slopes are for the printed orientation under each equivalent plane or direction. The series takes at each sign the one that lowers the energy most, as if the defect could turn. Each charge is oriented and turned by itself, so the difference of two charges' printed slopes needn't be a level's. The values hold only for the printed form and its copies under the host's symmetry. Any form on an unlike site or along an unlike bond wasn't strained, though it can lie close in energy and have slopes of the other sign.", "notes": ["By the search it can also take the charge -3, +3, +6 and +7, at which it wasn't strained.", "All the methods share a supercell and k-point that needn't have the host's symmetry. Where an unpaired electron has nearly equal orbitals to choose from, that can pick one or turn the dipole."], "host_crystal": {"space_group": "I4_1/amd", "a_b_c_Å": {"HSE06": [6.591, 6.591, 5.958], "DD-r²SCAN": [6.552, 6.552, 5.937], "r²SCAN": [6.581, 6.581, 5.971]}, "volume_per_atom_Å3": {"HSE06": 10.78, "DD-r²SCAN": 10.62, "r²SCAN": 10.78}, "bulk_modulus_GPa": {"HSE06": 231, "DD-r²SCAN": 248, "r²SCAN": 235}, "elastic_constants_in_HSE06_GPa": {"C11": 438, "C12": 66, "C13": 155, "C33": 507, "C44": 116, "C66": 53}, "band_gap_eV": {"HSE06": 7.24, "DD-r²SCAN": 8.67, "r²SCAN": 5.99}, "gap_under_pressure_meV_per_GPa": {"HSE06": 24.6, "DD-r²SCAN": 24.3, "r²SCAN": 24.8}, "dipole_to_add_per_unit_charge_for_the_conduction_band_in_HSE06_eV": [5.8, 5.8, 5.3, 0.0, 0.0, 0.0]}, "states": [{"charge": 2, "net_spin_μB": 1, "structure_in_HSE06": {"point_group_within_0.04_Å": "1", "in_words": "One N has 1 Si at 1.77 Å and 2 Hf at 2.21 to 2.26 Å, and lies 0.23 Å from a site of O, which in the perfect crystal has 3 neighbours at a mean 2.00 Å. A site of O, which in the perfect crystal has 3 neighbours at a mean 2.00 Å, is empty, with 2 Hf at 2.33 to 2.41 Å and 1 Si at 2.48 Å from its middle. The host's other largest moves are Si by 0.87 Å and O by 0.76 Å. The largest moments, in μB, are 0.76 on N.", "nearest_atoms_Å": ["N 0.00 0.41 -1.05", "Si -0.01 1.67 -2.30", "Hf 0.00 -1.79 -0.94", "Hf 0.00 1.88 0.67", "Si 0.00 -2.34 2.61", "O 0.00 -3.44 3.97"]}, "Bader_charges_and_volumes_in_HSE06": "N -1.46 e and 16.1 Å³; the perfect host's Hf +2.85 e and 9.4 Å³; the perfect host's O -1.54 e and 13.1 Å³; the perfect host's Si +3.30 e and 2.8 Å³", "elastic_dipole_eV": {"HSE06": [-4.2, 18.4, 5.2, 2.5, -0.1, 0.1], "DD-r²SCAN": [-4.2, 19.3, 4.9, 2.9, -0.1, 0.1], "r²SCAN": [-3.9, 17.4, 4.2, 2.5, -0.1, 0.1]}, "relaxation_volume_Å3": {"HSE06": 4.6, "DD-r²SCAN": 4.5, "r²SCAN": 4.2}, "relaxation_volume_with_the_Fermi_level_at_the_conduction_band_Å3": {"HSE06": 12.5, "DD-r²SCAN": 12.3, "r²SCAN": 12.1}, "slopes_of_the_formation_energy": {"meV_per_%_of_biaxial_strain": {"(0 0 1)": {"HSE06": -110, "DD-r²SCAN": -121, "r²SCAN": -109}}, "meV_per_%_of_strain_under_uniaxial_stress": {"[1 0 0]": {"HSE06": 66, "DD-r²SCAN": 66, "r²SCAN": 61}, "[0 1 0]": {"HSE06": -171, "DD-r²SCAN": -181, "r²SCAN": -164}}}}, {"charge": 1, "net_spin_μB": 0, "structure_in_HSE06": {"point_group_within_0.1_Å": "m", "in_words": "One N has 1 Si at 1.63 Å and 2 Hf at 2.15 Å, and lies on a site of O, which in the perfect crystal has 3 neighbours at a mean 2.00 Å. A site of O, which in the perfect crystal has 3 neighbours at a mean 2.00 Å, is empty, with 2 Hf at 2.30 to 2.36 Å and 1 Si at 2.42 Å from its middle. The host's other largest moves are Si by 0.81 Å and O by 0.76 Å.", "nearest_atoms_Å": ["N 0.00 -1.21 0.01", "Si 0.00 -0.69 -1.53", "Hf 0.00 -3.30 0.46", "Hf 0.00 -0.18 1.90", "Hf 0.00 3.46 0.39", "O 0.00 -1.81 -2.96"]}, "Bader_charges_and_volumes_in_HSE06": "N -2.06 e and 17.1 Å³", "elastic_dipole_eV": {"HSE06": [-2.1, 9.9, 3.4, -3.7, 0.0, 0.0], "DD-r²SCAN": [-2.1, 9.9, 3.3, -4.1, 0.0, 0.0], "r²SCAN": [-1.9, 9.0, 2.8, -3.7, 0.0, 0.0]}, "relaxation_volume_Å3": {"HSE06": 2.6, "DD-r²SCAN": 2.4, "r²SCAN": 2.3}, "relaxation_volume_with_the_Fermi_level_at_the_conduction_band_Å3": {"HSE06": 6.6, "DD-r²SCAN": 6.3, "r²SCAN": 6.3}, "slopes_of_the_formation_energy": {"meV_per_%_of_biaxial_strain": {"(0 0 1)": {"HSE06": -57, "DD-r²SCAN": -58, "r²SCAN": -53}}, "meV_per_%_of_strain_under_uniaxial_stress": {"[1 0 0]": {"HSE06": 36, "DD-r²SCAN": 36, "r²SCAN": 32}, "[0 1 0]": {"HSE06": -90, "DD-r²SCAN": -91, "r²SCAN": -82}}}}, {"charge": -1, "net_spin_μB": 0, "structure_in_HSE06": {"point_group_within_0.1_Å": "m", "in_words": "One N has 1 Si at 1.67 Å and 2 Hf at 2.03 to 2.10 Å, and lies 0.15 Å from a site of O, which in the perfect crystal has 3 neighbours at a mean 2.00 Å. A site of O, which in the perfect crystal has 3 neighbours at a mean 2.00 Å, is empty, with 1 Si at 1.40 Å, 1 Hf at 2.07 Å and 1 Hf at 2.24 Å from its middle.", "nearest_atoms_Å": ["N 0.00 0.41 1.09", "Si 0.00 -1.42 -2.06", "Si 0.00 1.60 2.25", "Hf 0.00 -1.61 0.82", "Hf 0.00 1.61 -0.64"]}, "Bader_charges_and_volumes_in_HSE06": "N -2.01 e and 15.4 Å³", "elastic_dipole_eV": {"HSE06": [0.3, -1.1, -2.1, -1.7, 0.0, 0.0], "DD-r²SCAN": [0.5, -1.3, -2.2, -1.9, 0.0, 0.0], "r²SCAN": [0.5, -1.1, -2.2, -1.8, 0.0, 0.0]}, "relaxation_volume_Å3": {"HSE06": -0.5, "DD-r²SCAN": -0.5, "r²SCAN": -0.5}, "relaxation_volume_with_the_Fermi_level_at_the_conduction_band_Å3": {"HSE06": -4.5, "DD-r²SCAN": -4.4, "r²SCAN": -4.5}, "slopes_of_the_formation_energy": {"meV_per_%_of_biaxial_strain": {"(0 0 1)": {"HSE06": -6, "DD-r²SCAN": -5, "r²SCAN": -7}}, "meV_per_%_of_strain_under_uniaxial_stress": {"[1 0 0]": {"HSE06": -10, "DD-r²SCAN": -12, "r²SCAN": -12}, "[0 1 0]": {"HSE06": 5, "DD-r²SCAN": 6, "r²SCAN": 5}}}}], "levels": [{"transition": "(+2/+1)", "notes": ["These charges' lowest forms are different centres, on unlike sites, along unlike axes or with their parts exchanged. So this level and its shifts hold only if the defect can move from one to the other."], "above_the_valence_band_eV": {"HSE06": 1.93, "DD-r²SCAN": 2.77, "r²SCAN": 1.13}, "growth_of_its_distance_from_the_valence_band_meV_per_GPa": {"HSE06": -13, "DD-r²SCAN": -13, "r²SCAN": -12}, "growth_of_its_distance_from_the_conduction_band_meV_per_GPa": {"HSE06": 37, "DD-r²SCAN": 37, "r²SCAN": 37}}, {"transition": "(+1/-1)", "notes": ["These charges' lowest forms are different centres, on unlike sites, along unlike axes or with their parts exchanged. So this level and its shifts hold only if the defect can move from one to the other."], "above_the_valence_band_eV": {"HSE06": 3.78, "DD-r²SCAN": 4.53, "r²SCAN": 2.88}, "growth_of_its_distance_from_the_valence_band_meV_per_GPa": {"HSE06": -10, "DD-r²SCAN": -9, "r²SCAN": -9}, "growth_of_its_distance_from_the_conduction_band_meV_per_GPa": {"HSE06": 34, "DD-r²SCAN": 34, "r²SCAN": 34}}], "agreement_of_the_methods": "Each of the defect's volumes and slopes has 3 methods. Of the 16 that aren't close to zero, they agree on every sign, and their range is a median 9% of the largest size. They agree on the order of the charges' volumes.", "series_in_HSE06": {"hydrostatic_pressure": {"volume_change_%": [-1.5, 0.0, 1.5], "pressure_GPa": [3.61, 0.0, -3.33], "band_gap_eV": [7.323, 7.238, 7.152], "charge_+2": {"change_in_formation_energy_meV": [95, 0, -103], "the_same_at_the_conduction_band_meV": [264, 0, -276], "mean_distance_from_N_to_its_1_nearest_Si_Å": [1.763, 1.772, 1.78], "mean_distance_from_an_empty_site_of_O_to_its_neighbours_Å": [2.387, 2.408, 2.429]}, "charge_+1": {"change_in_formation_energy_meV": [50, 0, -63], "the_same_at_the_conduction_band_meV": [135, 0, -150], "mean_distance_from_N_to_its_1_nearest_Si_Å": [1.622, 1.628, 1.635], "mean_distance_from_an_empty_site_of_O_to_its_neighbours_Å": [2.342, 2.363, 2.384]}, "charge_-1": {"change_in_formation_energy_meV": [-19, 0, 4], "mean_distance_from_N_to_its_1_nearest_Si_Å": [1.66, 1.667, 1.673], "mean_distance_from_an_empty_site_of_O_to_its_neighbours_Å": [1.887, 1.905, 1.923]}, "(+2/+1)_between_different_centres_above_the_valence_band_eV": [1.885, 1.929, 1.969], "(+1/-1)_between_different_centres_above_the_valence_band_eV": [3.746, 3.781, 3.814]}, "biaxial_strain_on_(0 0 1)": {"strain_%": [-2.0, -1.0, 0.0, 1.0, 2.0], "stress_GPa": [-9.11, -4.33, 0.0, 3.88, 7.31], "volume_change_per_unit_strain": 1.39, "band_gap_eV": [7.374, 7.32, 7.238, 7.15, 7.062], "rise_of_the_valence_top_beyond_its_mean_slope_meV": [-2, 1, 0, 5, 11], "charge_+2": {"change_in_formation_energy_meV": [196, 109, 0, -106, -211], "the_same_at_the_conduction_band_meV": [467, 273, 0, -282, -564], "mean_distance_from_N_to_its_1_nearest_Si_Å": [1.754, 1.763, 1.772, 1.78, 1.787], "mean_distance_from_an_empty_site_of_O_to_its_neighbours_Å": [2.368, 2.389, 2.408, 2.426, 2.442]}, "charge_+1": {"change_in_formation_energy_meV": [71, 50, 0, -62, -138], "the_same_at_the_conduction_band_meV": [207, 132, 0, -151, -314], "mean_distance_from_N_to_its_1_nearest_Si_Å": [1.624, 1.626, 1.628, 1.63, 1.632], "mean_distance_from_an_empty_site_of_O_to_its_neighbours_Å": [2.32, 2.342, 2.363, 2.385, 2.406]}, "charge_-1": {"change_in_formation_energy_meV": [-34, -7, 0, -20, -61], "mean_distance_from_N_to_its_1_nearest_Si_Å": [1.656, 1.662, 1.667, 1.671, 1.676], "mean_distance_from_an_empty_site_of_O_to_its_neighbours_Å": [1.875, 1.89, 1.905, 1.92, 1.935]}, "(+2/+1)_between_different_centres_above_the_valence_band_eV": [1.804, 1.87, 1.929, 1.972, 2.002], "(+1/-1)_between_different_centres_above_the_valence_band_eV": [3.728, 3.752, 3.781, 3.801, 3.819]}, "uniaxial_stress_along_[1 0 0]_unless_another_is_named": {"strain_%": [-1.0, 0.0, 1.0], "stress_GPa": [-4.05, 0.0, 3.74], "volume_change_per_unit_strain": 0.66, "band_gap_eV": [7.277, 7.238, 7.197], "charge_+2": {"direction": ["[1 0 0]", null, "[0 1 0]"], "change_in_formation_energy_meV": [-67, 0, -175], "the_same_at_the_conduction_band_meV": [11, 0, -257], "mean_distance_from_N_to_its_1_nearest_Si_Å": [1.768, 1.772, 1.776], "mean_distance_from_an_empty_site_of_O_to_its_neighbours_Å": [2.416, 2.408, 2.433]}, "charge_+1": {"direction": ["[1 0 0]", null, "[0 1 0]"], "change_in_formation_energy_meV": [-38, 0, -101], "the_same_at_the_conduction_band_meV": [1, 0, -142], "mean_distance_from_N_to_its_1_nearest_Si_Å": [1.627, 1.628, 1.629], "mean_distance_from_an_empty_site_of_O_to_its_neighbours_Å": [2.37, 2.363, 2.391]}, "charge_-1": {"direction": ["[0 1 0]", null, "[1 0 0]"], "change_in_formation_energy_meV": [-12, 0, -14], "mean_distance_from_N_to_its_1_nearest_Si_Å": [1.664, 1.667, 1.669], "mean_distance_from_an_empty_site_of_O_to_its_neighbours_Å": [1.889, 1.905, 1.903]}, "(+2/+1)_between_different_centres_above_the_valence_band_eV": [1.957, 1.929, 2.003], "(+1/-1)_between_different_centres_above_the_valence_band_eV": [3.794, 3.781, 3.824]}}, "run_times": ["HSE06 relaxation and search for lower states of the perfect supercell, in the DFT code (180 atoms): 38 s on one H200.", "HSE06 relaxation and search for lower states, in the DFT code, 3 runs (179 atoms): 39 to 43 s each on one H100.", "HSE06 relaxations and searches for lower states under strain of the perfect supercell, in the DFT code, 4 runs (180 atoms): 69 to 143 s each on one H200.", "HSE06 relaxations and searches for lower states under strain, in the DFT code, 3 runs (179 atoms): 273 to 297 s each on one H100.", "DD-r²SCAN relaxation and search for lower states of the perfect supercell, in the DFT code (180 atoms): 55 s on one H200.", "DD-r²SCAN relaxation and search for lower states, in the DFT code, 3 runs (179 atoms): 54 to 63 s each on one H100.", "r²SCAN relaxation and search for lower states of the perfect supercell, in the DFT code (180 atoms): 201 s on 16 vCPUs (AMD EPYC).", "r²SCAN relaxation and search for lower states, in the DFT code, 3 runs (179 atoms): 194 to 319 s each on 16 vCPUs (AMD EPYC, Intel Xeon)."]}